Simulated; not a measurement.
{"property": "ideal tensile strength", "host": "SiC", "host_structure": "6H", "load": "tension along [1 0 -1 0]", "series": ["Ideal strengths of 6H-SiC", "The ideal strength of 6H crystals in tension along [1 0 -1 0]"], "definition": "The crystal is stretched along [1 0 -1 0], which is z, with its atoms and the other five stresses relaxed. The x axis is along [-1 2 -1 0]. The ideal strength is the first peak of the true stress against the engineering strain, along a path that keeps the cell's periodicity and the symmetry that the load leaves. It is an upper bound for a crystal with no defects, and real ones usually fail far below it.", "method": "r²SCAN, PBEsol and RPBE each relaxed the crystal and followed its own path, in VASP 6.6.1 (a patched build), in a cell of 12 atoms with 1,024 k-points and Gaussian smearing of 0.1 eV. All values are from plane waves to 600 eV and the PAW datasets Si and C_GW_new. Stresses were corrected for the basis's Pulay stress. An optimiser of ours relaxed whatever the load's symmetry leaves free, until what was left should change the stress by about 1% or 0.02 GPa, though a point, even the peak, can be some 6% high where the crystal is about to give way. The highest point was then nudged, within that symmetry, and relaxed again more tightly. A fall of under 2% or 0.03 GPa isn't counted as a peak. The peak is the highest calculated point, so its strain can be off by half a step, and its stress can be about 2% low. HSE06 is a single point at r²SCAN's peak, on 25 k-points. Its stress is the slope of its energy along that path, with r²SCAN's change to the finer mesh added, so it only estimates its own peak. The runs had no spin. r²SCAN's path was tested near its highest stress, and further back if it was unstable there. The test took the phonons by finite displacements (Phonopy), at the 2 wavevectors of a supercell of 24 atoms with 168 k-points, and long waves in every direction from the elastic constants under that stress. It misses instabilities at other wavevectors, and any that has healed by that strain. Wavevectors are in the conventional cell's reciprocal vectors. Gaps are those on the k-mesh. There is no spin–orbit coupling, zero-point motion or temperature.", "known_errors": "On the cases calculated so far, the main method missed its check against published measurements, most of them taken from abstracts or at second hand: the limit in tension should be at least the strength of the best whiskers, nanowires and sheets, and was 2.4 times that at the median of 31 axes. But it was over 10% below in 5, mostly fcc metals along [1 1 0], whose measurements are themselves doubtful. Over all, the order was right in 84% of the pairs whose measurements differ by over 30%. In a sample of cases, a finer k-mesh with less smearing moved most peaks by under 1%, but several metals' by up to 7%. Where a curve pauses, the mesh can also decide whether that pause counts as the first peak, and so change the value severalfold. Single points in a second code, our DFT code, on the same structures gave most peak stresses within 2%, and all over 1 GPa within 6%. Where PBEsol's peak was estimated in the same way as HSE06's, as a test, it missed that functional's own by 1% at the median, but by over 10% in a few cases.", "peak_stress_GPa": {"r2SCAN": 52.7, "PBEsol": 52.2, "RPBE": 46.9, "HSE06": 55.7}, "agreement": "The methods span 8.8 GPa, or 17% of their mean size.", "strain_at_the_peak_percent": {"r2SCAN": 17.5, "PBEsol": 17.5, "RPBE": 17.5}, "how_the_path_ends": {"r2SCAN, PBEsol and RPBE": "The stress passes through a smooth peak."}, "earlier_instability": "In r²SCAN no tested phonon or long wave is clearly unstable at a strain of 15.0%, where the stress is 98% of its highest.", "peak_stress_over_modulus_under_this_load_r2SCAN": 0.106, "unstrained_crystal": {"space_group": "P6_3mc (186)", "conventional_cell_to_which_the_indices_refer": {"r2SCAN": {"a_ang": 3.077, "c_ang": 15.102, "gamma": 120.0}, "PBEsol": {"a_ang": 3.081, "c_ang": 15.115, "gamma": 120.0}, "RPBE": {"a_ang": 3.108, "c_ang": 15.252, "gamma": 120.0}}, "modulus_under_this_load_from_the_elastic_constants_r2SCAN_GPa": 499, "the_same_from_a_parabola_through_the_path's_first_three_points_r2SCAN_GPa": 497, "structure_r2SCAN": {"cell_ang": [[-1.539, 0.0, 2.665], [3.077, 0.0, 0.0], [0.0, 15.102, 0.0]], "atoms_ang": ["Si 0.000 -0.001 0.000", "Si 0.000 7.550 0.000", "Si 1.539 2.518 0.888", "Si 0.000 10.068 1.777", "Si 0.000 5.032 1.777", "Si 1.539 12.583 0.888", "C 0.000 1.893 0.000", "C 0.000 9.443 0.000", "C 1.539 4.405 0.888", "C 0.000 11.956 1.777", "C 0.000 6.919 1.777", "C 1.539 14.470 0.888"]}}, "path_r2SCAN": {"columns": ["strain_percent", "stress_GPa", "energy_meV_per_atom", "volume_change_percent", "strain_along_x_percent", "strain_along_y_percent", "the_Si–C_bond_that_stretches_most_ang", "gap_eV"], "rows": ["0.0 | 0.0 | 0.0 | 0.0 | 0.0 | 0.0 | 1.884 | 2.4", "1.0 | 4.91 | 1.6 | 0.7 | -0.2 | -0.1 | 1.895 | 2.33", "2.5 | 12.1 | 9.7 | 1.9 | -0.4 | -0.2 | 1.913 | 2.22", "5.0 | 23.0 | 37.8 | 3.8 | -0.8 | -0.4 | 1.946 | 2.02", "7.5 | 32.8 | 82.3 | 5.8 | -1.0 | -0.6 | 1.984 | 1.79", "10.0 | 41.0 | 140.8 | 7.8 | -1.2 | -0.8 | 2.028 | 1.55", "12.5 | 47.4 | 210.7 | 10.0 | -1.3 | -0.9 | 2.08 | 1.36", "15.0 | 51.6 | 288.9 | 12.2 | -1.3 | -1.1 | 2.144 | 1.24", "17.5 | 52.7 | 371.2 | 14.6 | -1.3 | -1.1 | 2.226 | 1.23", "18.8 | 51.5 | 412.2 | 15.9 | -1.3 | -1.1 | 2.277 | 1.29", "20.0 | 49.0 | 451.9 | 17.2 | -1.3 | -1.1 | 2.336 | 1.4"]}, "tests_of_stability_r2SCAN": {"columns": ["strain_percent", "lowest_phonon", "stiffness_of_the_softest_long_wave_GPa"], "rows": ["15.0 | 2.27 THz at q = (0, 0, 0.5) | 97.3"]}, "path_PBEsol_strain_percent_and_stress_GPa": "0.0 0.0; 1.0 4.57; 2.5 11.3; 5.0 21.6; 7.5 31.0; 10.0 39.0; 12.5 45.6; 15.0 50.1; 17.5 52.2; 20.0 51.1", "path_RPBE_strain_percent_and_stress_GPa": "0.0 0.0; 1.0 4.44; 2.5 10.9; 5.0 20.8; 7.5 29.5; 10.0 36.9; 12.5 42.6; 15.0 46.2; 17.5 46.9; 18.8 46.0; 20.0 43.3", "at_the_highest_stress_r2SCAN": {"space_group": "Cmc2_1 (36)", "stresses_xx_yy_zz_yz_xz_xy_GPa_tension_positive": [-0.01, -0.01, 52.7, 0.0, 0.0, 0.0], "bonds_in_the_cell_with_their_lengths_unstrained_and_here_ang": ["2 Si–C: 1.88 to 2.23", "2 Si–C: 1.88 to 2.22", "2 Si–C: 1.89 to 2.23", "4 Si–C: 1.88 to 1.92", "4 Si–C: 1.88 to 1.91", "4 Si–C: 1.89 to 1.92", "2 Si–C: 1.89 to 1.88", "4 Si–C: 1.89 to 1.87"], "structure": {"cell_ang": [[-1.518, 0.0, 3.132], [3.036, 0.0, 0.0], [0.0, 14.931, 0.0]], "atoms_ang": ["Si 0.000 -0.005 0.009", "Si 0.000 7.461 -0.009", "Si 1.518 2.488 0.942", "Si 0.000 9.954 2.190", "Si 0.000 4.969 2.026", "Si 1.518 12.434 1.105", "C 0.000 1.879 -0.055", "C 0.000 9.344 0.055", "C 1.518 4.359 1.035", "C 0.000 11.824 2.096", "C 0.000 6.839 2.128", "C 1.518 14.305 1.003"]}}, "gaps_there_on_HSE06's_mesh_eV": {"HSE06": 2.02, "r2SCAN": 1.45}, "run_times": ["r²SCAN relaxation of the crystal, in VASP (12 atoms): 296 s on 32 vCPUs (Intel Xeon).", "r²SCAN relaxations along the path, in VASP, 2 runs (12 atoms): 1,086 to 1,330 s each on 32 vCPUs (AMD EPYC).", "HSE06 single point at the peak, in VASP (12 atoms): 132 s on 32 vCPUs (AMD EPYC).", "r²SCAN single point at the peak, in VASP (12 atoms): 25 s on 32 vCPUs (Intel Xeon).", "r²SCAN phonons and stiffness of the unstrained crystal, in VASP (36 atoms): 3,722 s on 32 vCPUs (AMD EPYC).", "r²SCAN phonons and stiffness of the strained crystal, in VASP (24 atoms): 6,839 s on 32 vCPUs (AMD EPYC).", "PBEsol relaxation of the crystal, in VASP (12 atoms): 91 s on 32 vCPUs (AMD EPYC).", "PBEsol relaxations along the path, in VASP (12 atoms): 956 s on 32 vCPUs (Intel Xeon).", "RPBE relaxation of the crystal, in VASP (12 atoms): 115 s on 32 vCPUs (Intel Xeon).", "RPBE relaxations along the path, in VASP (12 atoms): 790 s on 32 vCPUs (AMD EPYC)."]}